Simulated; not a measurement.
{"property": "nucleation of a metal on a surface: a small cluster, flat against heaped", "metal": "Sn", "atoms": 3, "substrate": "bare GaN(10-10)", "series": ["Sn clusters on bare GaN(10-10), by the number of atoms", "Clusters of 3 atoms on bare GaN(10-10), by the metal", "Clusters of 3 Sn atoms, by the substrate"], "slab": "The slab was cut from the bulk crystal, with 4 bilayers and a bare, relaxed back. The lowest 2 are held. Its cell has 96 atoms.", "method": "Plane-wave PAW DFT, with a dipole correction, a 2×2 k-mesh and 0.03 eV of Gaussian smearing, from which the energies are extrapolated to none. r²SCAN+rVV10 (cutoff 510 eV) chose the structures. PBEsol (510 eV) and rev-vdW-DF2 (510 eV) relaxed those again wherever they give a value, with no wider search. All are on r²SCAN+rVV10's lattice. In the DFT code each final energy had a search for lower electronic states with collinear spins, which doesn't try every magnetic order. There is no spin–orbit, zero-point or thermal term, and no vibrations were calculated. The free atom is in each method's lowest state, which needn't be the real atom's.", "search": "The learned potentials PET-MAD-S v1.6.0 and PET-OMat-S v1.0.0 (with D3) and a third one relaxed 370 random, grown and altered starts, and any that split or came within 4.3 Å of its periodic image was dropped. r²SCAN+rVV10 at 450 eV on a 1×1 k-mesh shifted off Γ began to relax 17 of their low structures, and went on with 8, of which 3 had the full settings. A potential also chose some of the relaxations' steps, but every structure here ends on DFT's own forces (at most 0.06 eV/Å, or 0.08 in the other relaxed methods).", "definitions": "A cluster is heaped if an atom sits on top of others, or stands over 1.2 Å above one and clearly further from the slab, so an upright one counts. Any other is called flat, and can be tilted, puckered or even three-dimensional. Either may be a saddle. One under which a bond of the slab has parted counts apart, as reacted. Reactions, alloying and defects weren't searched for. But for their difference, the energies are of the lower of flat and heaped, and a positive binding is a gain.", "known_errors": "This method missed our own marks against measurements. In r²SCAN+rVV10, dimers' binding on metals had a median error of 47% (0.09 eV; always guessing the measured median gives 34%), too strong in 6 of 14, with the right sign in 10 of 11 changes over 0.1 eV. Lone atoms' binding, nearly all on metals, had a median error of 26% (0.53 eV; always guessing the measured median gives 15%), too strong in 21 of 26, with the right sign in 48 of 62 changes over 0.1 eV. Whether the flat cluster of six is the lower gave the observed wetting in 50 of 59 pairs, and wrongly said 'wets' in 9 and 'does not wet' in 0, while guessing that metals alone are wetted gets 50. No nitride, silica or passivated face was among these. A search of twice the effort from another seed, on 25 random pairs of this sort, ended over 0.1 eV lower for 8 of 129 structures and as much higher for 1 (by at most 1.2 eV, or 11% of that one's binding against free atoms). It found 6 forms that the first hadn't, and missed 3. With a denser mesh (and a metal one layer thicker) or a wider sheet, the binding per atom of 12 clusters of four against free atoms moved by at most 0.09 eV (2%). Heaped less flat moved by at most 0.11 eV (10% of its mean size), but for one case whose new search missed the lowest heap, by 2.0 eV.", "doubts": ["Some of these results are doubtful; see the notes after them."], "energies_eV": {"heaped less flat, for the whole cluster (positive if flat is lower)": {"r²SCAN+rVV10": 1.39, "PBEsol": 1.25, "rev-vdW-DF2": 1.37}, "binding per atom, against lone adatoms": {"r²SCAN+rVV10": 0.56, "PBEsol": 0.58, "rev-vdW-DF2": 0.45}, "binding of the last atom, against a lone adatom": {"r²SCAN+rVV10": 0.99, "PBEsol": 0.96, "rev-vdW-DF2": 0.82}, "binding per atom, against free atoms": {"r²SCAN+rVV10": 3.4, "PBEsol": 3.45, "rev-vdW-DF2": 3.34}}, "agreement_on_the_sign": {"heaped less flat, for the whole cluster (positive if flat is lower)": "all 3 methods agree", "binding per atom, against lone adatoms": "all 3 methods agree"}, "structures_in_r²SCAN+rVV10": {"surface_cell_ang": [[10.85, 0.0], [-4.94, 9.09]], "flat": {"shape": "a line", "raised_atoms": 0, "distances_between_neighbours_ang": [2.95, 2.96], "each_atom's_nearest_in_the_slab_ang": ["N 2.23", "N 2.26", "N 2.26"], "heights_over_the_clean_slab's_highest_atom_but_H_ang": [1.88, 1.99, 1.99], "largest_move_of_a_slab_atom_but_H_ang": 0.35, "bader_charge_e": 0.96, "atoms'_Hirshfeld_moments_muB": [0.0, -0.4, 0.4], "moment_of_the_cell_muB": 0.0, "highest_filled_and_lowest_empty_level_on_the_mesh_from_the_vacuum_eV": [-4.65, -3.94], "binding_within_the_cluster_lifted_off_and_frozen_eV": 4.55, "binding_of_that_frozen_cluster_to_the_slab_eV": 5.64, "distance_to_its_periodic_image_ang": 6.3, "atoms_from_its_middle_ang": ["Sn 0.00 0.00 -0.07", "Sn 2.60 1.41 0.04", "Sn -2.60 -1.41 0.04"], "nearest_slab_atoms_ang": ["N 0.55 -1.00 -1.99", "N -2.22 -2.50 -1.91", "N 3.31 0.51 -1.91", "Ga -1.01 1.86 -1.90", "Ga 1.76 3.37 -1.87", "Ga -3.77 0.37 -1.88", "Ga 1.63 0.35 -2.89", "Ga -1.18 -1.17 -2.89"]}, "heaped": {"shape": "planar", "raised_atoms": 1, "distances_between_neighbours_ang": [2.66, 2.89, 3.01], "each_atom's_nearest_in_the_slab_ang": ["N 2.17", "N 4.62", "Ga 2.67"], "heights_over_the_clean_slab's_highest_atom_but_H_ang": [1.84, 4.57, 2.71], "largest_move_of_a_slab_atom_but_H_ang": 0.32, "bader_charge_e": 0.44, "atoms'_Hirshfeld_moments_muB": [0.0, 0.0, 0.0], "moment_of_the_cell_muB": 0.0, "highest_filled_and_lowest_empty_level_on_the_mesh_from_the_vacuum_eV": [-5.08, -3.56], "binding_within_the_cluster_lifted_off_and_frozen_eV": 5.52, "binding_of_that_frozen_cluster_to_the_slab_eV": 3.28, "distance_to_its_periodic_image_ang": 7.5, "atoms_from_its_middle_ang": ["Sn -0.62 1.13 -1.20", "Sn -0.15 0.28 1.53", "Sn 0.76 -1.40 -0.33"], "nearest_slab_atoms_ang": ["N -0.12 0.21 -3.09", "Ga 0.81 -1.50 -3.00", "Ga -1.68 3.09 -3.05", "Ga 1.02 1.53 -3.95", "Ga -1.84 -0.03 -3.95"]}}, "lone_adatom": {"binding_against_the_free_atom_eV": {"r²SCAN+rVV10": 2.84, "PBEsol": 2.86, "rev-vdW-DF2": 2.89}, "in_r²SCAN+rVV10": {"each_atom's_nearest_in_the_slab_ang": ["N 2.18"], "heights_over_the_clean_slab's_highest_atom_but_H_ang": [1.93], "largest_move_of_a_slab_atom_but_H_ang": 0.49, "bader_charge_e": 0.61, "atoms'_Hirshfeld_moments_muB": [0.0], "moment_of_the_cell_muB": 0.0, "highest_filled_and_lowest_empty_level_on_the_mesh_from_the_vacuum_eV": [-4.7, -3.65]}}, "free_atom's_unpaired_electrons": {"r²SCAN+rVV10": 2.0, "PBEsol": 2.0, "rev-vdW-DF2": 2.0, "HSE06+D3(BJ)": 2.0}, "clean_slab_in_r²SCAN+rVV10": {"band_edges_from_the_vacuum_on_a_2x2_mesh_through_Gamma_eV": [-5.87, -3.91]}, "other_runs": "Those of the lone adatom, the clean slab and the other references are in this pair's record of two atoms, and each smaller cluster's in its own.", "notes_on_the_results": {"doubts": ["The program questioned the state or energy of the free atom in PBEsol (fractionally_occupied_shell) and the free atom in rev-vdW-DF2 (fractionally_occupied_shell)."]}, "run_times": ["relaxations with a learned potential, and not DFT, 4 runs (99 atoms): 1 to 8 s each on one shared H100.", "search for a cluster's structures on the learned potential PET-MAD-S v1.6.0 (99 atoms): 263 s on 8 vCPUs (Intel Xeon).", "search for a cluster's structures on the learned potential PET-OMat-S v1.0.0 (99 atoms): 277 s on 8 vCPUs (Intel Xeon).", "r²SCAN+rVV10 points of a first look at a cluster, in the DFT code, 10 runs (99 atoms): 119 to 309 s each on 8 vCPUs (AMD EPYC, AMD EPYC 9755, Intel Xeon).", "r²SCAN+rVV10 points of a first look at a cluster (first steps chosen on PET-MAD-S v1.6.0, corrected to them), in the DFT code, 4 runs (99 atoms): 174 to 264 s each on 8 vCPUs (AMD EPYC 9755, Intel Xeon).", "r²SCAN+rVV10 points of a first look at a cluster (first steps chosen on PET-OMat-S v1.0.0, corrected to them), in the DFT code, 3 runs (99 atoms): 129 to 180 s each on 8 vCPUs (Intel Xeon).", "r²SCAN+rVV10 points that relax a cluster (first steps chosen on PET-OMat-S v1.0.0, corrected to them), in the DFT code (99 atoms): 150 s on 8 vCPUs (AMD EPYC).", "r²SCAN+rVV10 points that relax a cluster (first steps chosen on PET-MAD-S v1.6.0, corrected to them), in the DFT code, 3 runs (99 atoms): 58 to 937 s each on 8 vCPUs (AMD EPYC, AMD EPYC 9755).", "r²SCAN+rVV10 points that relax a cluster, in the DFT code, 2 runs (99 atoms): 1,244 to 1,325 s each on 8 vCPUs (AMD EPYC 9755, Intel Xeon).", "r²SCAN+rVV10 points that relax a cluster, with the search for lower states (first steps chosen on PET-OMat-S v1.0.0, corrected to them), in the DFT code (99 atoms): 372 s on 16 vCPUs (Intel Xeon).", "r²SCAN+rVV10 points that relax a cluster, with the search for lower states, in the DFT code (99 atoms): 254 s on 16 vCPUs (AMD EPYC).", "r²SCAN+rVV10 points that relax a cluster, with the search for lower states (first steps chosen on PET-MAD-S v1.6.0, corrected to them), in the DFT code (99 atoms): 633 s on 16 vCPUs (Intel Xeon).", "PBEsol points that relax a cluster, with the search for lower states (first steps chosen on PET-OMat-S v1.0.0, corrected to them), in the DFT code (99 atoms): 303 s on 16 vCPUs (Intel Xeon 6975P-C).", "rev-vdW-DF2 points that relax a cluster, with the search for lower states (first steps chosen on PET-OMat-S v1.0.0, corrected to them), in the DFT code (99 atoms): 576 s on 16 vCPUs (AMD EPYC 9755).", "r²SCAN+rVV10 single points of a cluster lifted off its slab, with the search for lower states, in the DFT code, 2 runs (3 atoms): 57 to 86 s each on 8 vCPUs (AMD EPYC, AMD EPYC 9755).", "PBEsol points that relax a cluster, with the search for lower states, in the DFT code (99 atoms): 172 s on 16 vCPUs (Intel Xeon).", "rev-vdW-DF2 points that relax a cluster, with the search for lower states, in the DFT code (99 atoms): 204 s on 16 vCPUs (Intel Xeon 6975P-C)."]}